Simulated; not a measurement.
{"material": "amorphous La₅₈Si₄₂ oxide", "family": "silicate, aluminate and oxynitride glasses", "design": {"Al": 0, "Mg": 0, "Sr": 0, "La": 58, "Y": 0, "Sc": 0, "Ta": 0, "Ti": 0, "nitrogen": 0}, "nominal_atomic_percent": {"La": 21.4, "Si": 15.5, "O": 63.1}, "method": "One small cell of this glass, which a learned potential quenched from the melt. r²SCAN in the DFT code relaxed the atoms without spin, in a cell whose volume the potential had set, and HSE06 was run on the result. A gap lies between a cell's highest filled and lowest empty levels at Γ, so tail and defect states count. The formation energy is from the elements' crystals and O₂ and N₂ molecules, with no correction. The quench is many orders of magnitude faster than any real melt's, and the glass has no hydrogen or pores, so a deposited film may be denser or lighter. This composition may crystallise or unmix when it is really melted.", "check_against_measurements": "None of these values has been checked against measurements.", "atoms_in_the_cell": {"La": 18, "O": 53, "Si": 13}, "shows_crystalline_order": false, "formation_energy_ev_per_atom": -3.424, "r2scan_gap_ev": 4.597, "hse06_gap_ev": 5.674, "relaxation": {"converged": true, "steps": 6, "energy_change_ev": -0.122, "largest_force_left_ev_per_angstrom": 0.052}, "structure_from_the_learned_potential": {"cubic_cell_side_angstrom": 10.781, "positions_angstrom": {"La": [[3.29, 6.484, 5.365], [10.281, 8.921, 5.082], [6.742, 0.524, 9.155], [10.529, 4.182, 0.157], [7.555, 2.077, 5.325], [5.936, 9.299, 5.979], [6.822, 3.094, 1.07], [10.241, 4.946, 5.773], [7.567, 7.025, 10.14], [4.314, 5.965, 1.129], [4.239, 2.445, 7.238], [1.17, 7.535, 8.501], [9.68, 0.324, 0.97], [10.492, 1.561, 8.309], [8.029, 6.383, 3.097], [3.063, 2.21, 0.24], [1.653, 2.151, 3.917], [2.633, 9.411, 2.255]], "O": [[6.919, 0.081, 4.475], [9.375, 10.276, 9.246], [0.057, 6.342, 2.017], [3.544, 7.149, 7.653], [0.011, 2.38, 2.137], [1.627, 10.483, 4.55], [6.178, 3.021, 8.92], [5.484, 0.695, 0.529], [9.868, 8.188, 7.49], [4.632, 3.724, 0.824], [9.4, 10.244, 3.348], [4.526, 5.235, 3.656], [6.649, 9.273, 10.462], [2.486, 6.923, 2.844], [1.692, 9.886, 8.664], [9.825, 2.932, 4.522], [6.006, 0.971, 6.89], [1.604, 5.442, 6.922], [1.26, 4.861, 4.027], [7.171, 5.253, 7.738], [7.608, 8.504, 4.174], [6.179, 3.098, 3.596], [1.924, 4.664, 1.416], [4.778, 9.028, 1.615], [3.81, 8.931, 4.707], [8.973, 4.267, 2.188], [9.922, 6.799, 4.644], [10.471, 6.784, 10.281], [2.53, 0.934, 2.116], [8.504, 2.931, 7.601], [9.424, 10.663, 6.672], [5.36, 6.781, 9.663], [8.308, 1.674, 10.535], [7.833, 5.044, 5.218], [7.227, 10.119, 1.966], [5.497, 4.228, 5.904], [2.952, 7.483, 10.202], [1.456, 2.741, 6.796], [2.889, 3.804, 8.748], [8.3, 1.809, 2.657], [7.445, 9.211, 7.783], [5.865, 6.839, 5.909], [6.646, 5.934, 1.288], [0.511, 8.924, 1.118], [0.592, 1.942, 10.297], [1.685, 8.37, 6.052], [8.869, 7.812, 1.273], [8.227, 4.473, 9.937], [3.323, 10.544, 6.703], [0.157, 4.156, 8.573], [3.755, 2.836, 4.753], [3.685, 0.937, 9.004], [4.402, 9.253, 8.731]], "Si": [[1.448, 5.668, 2.625], [4.956, 3.836, 4.295], [6.618, 5.462, 6.203], [5.931, 9.954, 0.965], [2.589, 9.625, 5.534], [10.44, 7.553, 0.952], [4.134, 7.617, 9.077], [7.798, 9.961, 3.453], [1.601, 4.053, 7.815], [9.454, 2.883, 2.917], [3.192, 10.324, 8.375], [9.037, 9.542, 7.834], [7.54, 3.847, 8.589]]}}, "structure_relaxed_by_dft": {"cubic_cell_side_angstrom": 10.781, "positions_angstrom": {"La": [[3.314, 6.483, 5.332], [10.271, 8.913, 5.066], [6.775, 0.515, 9.164], [10.515, 4.201, 0.156], [7.555, 2.087, 5.307], [5.967, 9.333, 5.983], [6.819, 3.107, 1.083], [10.248, 4.937, 5.758], [7.578, 7.06, 10.153], [4.298, 5.949, 1.07], [4.251, 2.446, 7.247], [1.161, 7.509, 8.503], [9.731, 0.355, 0.959], [10.475, 1.579, 8.295], [7.936, 6.39, 3.154], [3.048, 2.24, 0.213], [1.635, 2.134, 3.926], [2.647, 9.425, 2.274]], "O": [[6.91, 0.092, 4.467], [9.368, 10.273, 9.239], [0.082, 6.308, 2.036], [3.605, 7.217, 7.605], [0.001, 2.429, 2.121], [1.657, 10.481, 4.557], [6.183, 3.002, 8.912], [5.508, 0.714, 0.525], [9.876, 8.187, 7.475], [4.622, 3.713, 0.82], [9.424, 10.301, 3.355], [4.498, 5.203, 3.634], [6.679, 9.29, 10.486], [2.498, 6.914, 2.844], [1.698, 9.841, 8.714], [9.843, 2.913, 4.518], [6.011, 0.94, 6.866], [1.653, 5.438, 6.885], [1.299, 4.82, 4.002], [7.122, 5.249, 7.727], [7.686, 8.554, 4.21], [6.161, 3.089, 3.591], [1.944, 4.663, 1.384], [4.777, 9.056, 1.602], [3.812, 8.913, 4.712], [8.94, 4.281, 2.235], [9.897, 6.754, 4.633], [10.471, 6.822, 10.32], [2.467, 0.942, 2.097], [8.49, 2.943, 7.588], [9.388, 10.65, 6.663], [5.368, 6.819, 9.665], [8.355, 1.688, 10.537], [7.827, 4.949, 5.225], [7.245, 10.125, 1.974], [5.462, 4.208, 5.902], [2.933, 7.436, 10.153], [1.437, 2.761, 6.798], [2.888, 3.816, 8.75], [8.296, 1.822, 2.671], [7.447, 9.175, 7.798], [5.908, 6.806, 5.808], [6.629, 5.913, 1.266], [0.503, 8.897, 1.218], [0.578, 1.974, 10.293], [1.661, 8.359, 6.045], [8.856, 7.763, 1.34], [8.216, 4.477, 9.922], [3.3, 10.5, 6.728], [0.178, 4.232, 8.571], [3.728, 2.817, 4.75], [3.626, 0.965, 8.985], [4.406, 9.291, 8.821]], "Si": [[1.481, 5.648, 2.613], [4.926, 3.808, 4.282], [6.608, 5.418, 6.182], [5.945, 9.976, 0.976], [2.589, 9.593, 5.544], [10.429, 7.538, 1.015], [4.138, 7.641, 9.066], [7.831, 10.003, 3.458], [1.611, 4.071, 7.806], [9.452, 2.899, 2.921], [3.181, 10.311, 8.404], [9.035, 9.529, 7.831], [7.528, 3.854, 8.579]]}}, "run_times": ["a learned potential's quench at 7 K/ps in LAMMPS, 4 melts to a run, 4 runs (401 atoms): 3,393 to 3,987 s each on 4 vCPUs (AMD EPYC).", "a learned potential's quench of 6 small cells in LAMMPS (84 atoms): 252 s on 4 vCPUs (AMD EPYC).", "r²SCAN relaxation, 6 runs (84 atoms): 30 to 91 s each on 16 vCPUs (AMD EPYC).", "r²SCAN single point, 6 runs (84 atoms): 10 to 13 s each on 16 vCPUs (AMD EPYC).", "HSE06 single point, 6 runs (84 atoms): 21 to 32 s each on 16 vCPUs (AMD EPYC)."]}